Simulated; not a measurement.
{"material": "Pbam Bi₂Al₄O₉(001) on C2/c Bi₂Se₃O₁₀(100)", "family": "junctions of semiconductors and insulators", "design": {"substrate": "Bi2Se3O10", "film": "Bi2Al4O9", "fit": 1}, "method": "One abrupt interface between two stoichiometric slabs in vacuum, at 0 K, with the film strained to the substrate. Indices are on the axes of each space group's standard setting. Each crystal was relaxed beforehand in r²SCAN+rVV10 in VASP. The learned potential PET-MAD ranked its faces and endings, and with D3 chose the arrangement, and but for magnetic metals and some other magnets set the film's thinning and inner displacements and each slab's far face, which DFT holds as they are. r²SCAN+rVV10 in our DFT code (PAW, 480 eV, dipole correction) relaxed up to 6 Å on each side of the interface, and the same atoms of each slab alone, for up to three pairs of endings. The values are those of the pair with the highest work of separation less the cost of its two cuts, which is the potential's less what the bare slabs gain in DFT. Band edges are those of the unstrained bulk crystals in HSE06, plus any spin–orbit shift, lined up by the atoms' potentials in each slab's middle, and followed to the interface along any field there. The spin–orbit shifts of Bi₂Se₃O₁₀ and Bi₂Al₄O₉ are HSE06's own, on that build. They're how far the whole zone's edges move, against the mean potential, when the coupling is turned on.", "check_against_measurements": {"summary": "The valence offsets were compared with published measurements on 103 pairs, whatever face was measured, and the conduction offsets on 40, many of them derived from measured gaps. They were 0.91 and 0.93 eV off (root mean square). Half of the valence offsets were within 0.38 eV, but 19 missed by over 1 eV, and the worst by 3.9 eV. Sorted afterwards, those with a face that is said to be made neutral by a partly filled plane, or with a warning of a field, did no better than predicting no change, and those with a gap of over 6 eV were about 1.2 eV off. The work and the dipole are unchecked. About a fifth of the library was added after this comparison: most of its magnets, ordered alloys and semimetals, every crystal of over 24 atoms, and those with Pr, Nd or a noble gas.", "properties": {"valence offset": {"bar": "missed, with a mean error in a change of 0.92 eV, against a bar of 0.35 and 1.76 for predicting no change", "least_change_taken_as_resolved": "0.95 eV"}, "conduction offset": {"bar": "missed, with a mean error in a change of 0.70 eV, against a bar of 0.35 and 1.42 for predicting no change", "least_change_taken_as_resolved": "0.95 eV"}}}, "known_limit": "Our DFT code often warns that a k-mesh, which is shifted off Γ, lacks the crystal's symmetry. For 107 bulk crystals with that warning, the HSE06 gaps were within 0.1 eV of VASP's. Its effect on the slabs is untested.", "warnings": ["Only those faces of Bi₂Se₃O₁₀ that have small cells were tried, so it may have one of lower energy.", "Only those faces of Bi₂Al₄O₉ that have small cells were tried, so it may have one of lower energy.", "Nothing tests how far the two crystals would react in time, or whether this interface could be grown. Other faces, endings or oxygen contents can give very different values."], "caution": "Some of these results are doubtful; see the notes after them.", "substrate": {"formula": "Bi2Se3O10", "space_group": "C2/c", "lattice_lengths_A": [15.754, 7.417, 8.029], "face": "(100)", "cells_in_the_ending": 1, "outer_planes_before_relaxing": "O, SeO at 1.2 Å, O at 1.6 Å, O at 2.7 Å (the cut goes through a plane of Se₂O₄, and leaves it partly filled, with SeO₂)", "on_the_relaxed_bare_face": "each element's outermost atom lies at a depth of 0.0 Å for O, 0.7 Å for Se and 3.1 Å for Bi", "hse06_gap_eV": 4.45, "r2scan_rvv10_gap_without_spin_orbit_coupling_eV": 3.95, "spin_orbit_coupling_included": true, "bare_ionisation_energy_eV": 9.1, "bare_electron_affinity_eV": 4.66}, "film": {"formula": "Bi2Al4O9", "space_group": "Pbam", "lattice_lengths_A": [7.695, 8.102, 5.677], "face": "(001)", "cells_in_the_ending": 1, "outer_planes_before_relaxing": "Bi₂O₂, Al₂O₄ at 1.4 Å, Al₄O₆ at 2.8 Å (the cut goes through a plane of Bi₄O₄, and leaves it partly filled, with Bi₂O₂)", "on_the_relaxed_bare_face": "each element's outermost atom lies at a depth of 0.0 Å for O, 0.1 Å for Bi and 1.6 Å for Al", "note": "The lattice lengths are the unstrained crystal's, and the bare levels the strained film's.", "hse06_gap_eV": 3.81, "r2scan_rvv10_gap_without_spin_orbit_coupling_eV": 3.17, "spin_orbit_coupling_included": true, "bare_ionisation_energy_eV": 5.73, "bare_electron_affinity_eV": 1.92}, "fit": "1 cell of Bi₂Al₄O₉(001) on 1 of Bi₂Se₃O₁₀(100), with [100] along [010], in 59.5 Å² and 210 atoms; the film is strained by −0.9% and −3.6% in the plane and +1.4% along its normal", "values": {"valence_offset_eV": 0.92, "conduction_offset_eV": 0.29, "work_of_separation_J_per_m2": 0.59, "shortest_distance_across_A": 1.83, "interface_dipole_eV": -2.45, "alignment": "staggered (type II), with the lower conduction edge in Bi₂Se₃O₁₀ and the higher valence edge in Bi₂Al₄O₉"}, "standard_errors": {}, "definitions": {"valence_offset_eV": "The film's valence edge less the substrate's.", "conduction_offset_eV": "The film's conduction edge less the substrate's.", "work_of_separation_J_per_m2": "The energy to part the interface into two relaxed slabs, with the film still strained.", "shortest_distance_across_A": "The shortest distance between an atom of the substrate and one of the film.", "interface_dipole_eV": "How far joining raises the film's levels against the substrate's, from where a common vacuum level puts them."}, "search": ["the learned potential PET-MAD, with D3's dispersion, relaxed 32 placings, and has a work of separation of 0.53 J/m² for this one", "Bi₂Se₃O₁₀ ends, before relaxing and in one cell of its face, in O, SeO at 1.2 Å, O at 1.6 Å, O at 2.7 Å (the cut goes through a plane of Se₂O₄, and leaves it partly filled, with SeO₂)", "Bi₂Al₄O₉ ends, before relaxing and in one cell of its face, in Bi₂O₂, Al₂O₄ at 1.4 Å, Al₄O₆ at 2.8 Å (the cut goes through a plane of Bi₄O₄, and leaves it partly filled, with Bi₂O₂)"], "other_endings": [], "bonding": "shortest distance across 1.83 Å (O–Se, the film's atom first); contacts within 1.17 times their covalent radii and 0.7 Å of both atoms' shortest: O–Se 1.7 per nm² at 1.83 Å, Al–O 1.7 per nm² at 2.02 Å", "structure": {"cell_A": [[7.417, 0.0, 0.0], [0.0, 8.029, 0.0], [0.0, 0.0, 60.48]], "symbols": "O O Se O O Se Se O O Bi Bi O O O O O O O O Bi Bi O O Se Se O O O O Se Se O O O O Se Se O O Bi Bi O O O O O O O O Bi Bi O O Se Se O O O O Se Se O O O O Se Se O O Bi Bi O O O O O O O O Bi Bi O O Se Se O O Se O O Bi Bi O O O O O O Al Al Al Al Al Al O O O O O O Al Al O O O O Bi Bi Bi Bi O O O O O O O O Al Al Al Al Al Al O O O O O O Al Al O O O O Bi Bi Bi Bi O O O O O O O O Al Al Al Al Al Al O O O O O O Al Al O O O O Bi Bi Bi Bi O O O O O O O O Al Al Al Al Al Al O O O O O O Al Al O O O O Bi Bi O O", "substrate_atoms": 90, "positions_from_the_learned_potential_A": [[2.73, 4.58, 6.83], [4.83, 6.29, 7.35], [4.05, 4.92, 7.68], [5.05, 3.59, 7.9], [3.58, 4.99, 9.36], [0.42, 3.93, 9.24], [6.62, 7.86, 9.28], [0.79, 5.57, 9.49], [6.05, 1.4, 9.12], [2.53, 6.81, 10.18], [4.64, 2.9, 10.08], [1.56, 3.02, 10.12], [5.45, 7.11, 10.29], [0.48, 0.03, 10.48], [6.56, 3.88, 10.45], [2.88, 0.78, 11.75], [4.52, 4.75, 11.93], [2.05, 5.74, 11.97], [5.4, 1.63, 12.0], [0.95, 1.98, 12.07], [6.29, 6.1, 12.13], [2.7, 3.25, 12.75], [4.59, 7.27, 12.94], [3.15, 4.85, 12.98], [4.2, 0.91, 12.94], [0.09, 3.87, 13.4], [7.33, 7.89, 13.4], [1.73, 1.31, 14.52], [5.69, 5.33, 14.52], [0.84, 7.97, 14.78], [6.58, 3.96, 14.78], [5.69, 2.59, 15.04], [1.73, 6.6, 15.04], [7.33, 0.03, 16.15], [0.09, 4.04, 16.15], [4.26, 6.97, 16.57], [3.15, 2.96, 16.57], [4.65, 0.6, 16.62], [2.77, 4.62, 16.62], [6.34, 1.84, 17.43], [1.08, 5.86, 17.43], [5.46, 6.21, 17.53], [1.96, 2.2, 17.53], [4.43, 3.03, 17.78], [2.98, 7.05, 17.78], [6.69, 3.91, 19.04], [0.73, 7.92, 19.04], [5.66, 0.73, 19.29], [1.75, 4.74, 19.29], [4.79, 5.1, 19.39], [2.63, 1.08, 19.39], [6.48, 6.34, 20.2], [0.94, 2.32, 20.2], [6.86, 8.0, 20.26], [0.55, 3.98, 20.26], [3.8, 6.91, 20.67], [3.62, 2.9, 20.67], [5.43, 4.35, 21.79], [1.98, 0.34, 21.79], [4.54, 2.98, 22.04], [2.87, 7.0, 22.04], [1.98, 5.63, 22.3], [5.43, 1.61, 22.3], [3.62, 3.07, 23.42], [3.8, 7.08, 23.42], [0.58, 2.03, 23.85], [6.93, 5.99, 23.9], [0.97, 3.67, 23.99], [6.52, 7.65, 23.88], [2.73, 4.95, 24.67], [4.84, 0.82, 24.67], [1.7, 1.26, 24.86], [5.76, 5.22, 24.86], [0.81, 6.12, 25.09], [6.66, 2.11, 25.02], [3.29, 6.73, 26.51], [4.52, 3.17, 26.22], [2.06, 3.82, 26.54], [5.69, 7.88, 26.52], [1.15, 0.23, 26.76], [6.54, 3.95, 26.66], [3.05, 1.34, 27.23], [5.37, 5.53, 27.79], [3.27, 3.02, 27.42], [4.62, 7.03, 27.58], [0.5, 2.09, 27.8], [5.78, 2.76, 28.7], [6.97, 1.67, 29.27], [7.23, 0.02, 28.92], [0.53, 2.34, 30.44], [2.31, 0.24, 53.55], [0.52, 4.25, 53.55], [2.26, 6.2, 53.65], [0.57, 2.18, 53.65], [2.17, 4.13, 52.22], [3.88, 7.59, 52.25], [0.65, 0.12, 52.22], [6.37, 3.58, 52.25], [3.04, 5.81, 52.06], [7.21, 1.8, 52.06], [2.27, 3.15, 50.72], [4.39, 0.48, 50.81], [5.86, 4.49, 50.81], [0.56, 7.16, 50.72], [3.4, 1.87, 50.54], [6.85, 5.88, 50.55], [2.14, 6.46, 50.66], [4.21, 5.07, 50.9], [6.04, 1.05, 50.9], [0.69, 2.44, 50.66], [3.27, 5.81, 49.37], [6.98, 1.8, 49.37], [4.27, 7.42, 49.39], [2.35, 4.17, 49.28], [5.98, 3.41, 49.39], [0.48, 0.16, 49.28], [2.11, 0.48, 47.9], [4.43, 3.13, 47.9], [5.82, 7.14, 47.89], [0.72, 4.49, 47.89], [2.18, 6.38, 47.89], [4.36, 5.26, 47.89], [5.89, 1.24, 47.9], [0.65, 2.36, 47.9], [2.32, 4.17, 46.46], [4.23, 7.46, 46.46], [0.51, 0.16, 46.46], [6.02, 3.45, 46.46], [3.27, 5.82, 46.4], [6.97, 1.8, 46.4], [2.18, 3.14, 45.02], [4.35, 0.46, 45.02], [5.89, 4.48, 45.02], [0.65, 7.16, 45.02], [3.26, 1.8, 45.02], [6.98, 5.82, 45.02], [2.27, 6.55, 45.02], [4.27, 5.09, 45.02], [5.97, 1.07, 45.02], [0.56, 2.54, 45.02], [3.27, 5.82, 43.64], [6.98, 1.8, 43.64], [4.22, 7.46, 43.57], [2.31, 4.18, 43.57], [6.02, 3.45, 43.57], [0.52, 0.17, 43.58], [2.11, 0.48, 42.14], [4.43, 3.13, 42.14], [5.82, 7.14, 42.14], [0.72, 4.49, 42.14], [2.18, 6.38, 42.14], [4.36, 5.26, 42.14], [5.89, 1.24, 42.14], [0.65, 2.36, 42.14], [2.32, 4.17, 40.71], [4.23, 7.46, 40.71], [0.51, 0.16, 40.71], [6.02, 3.45, 40.71], [3.27, 5.82, 40.64], [6.97, 1.8, 40.64], [2.18, 3.14, 39.26], [4.35, 0.46, 39.26], [5.89, 4.48, 39.27], [0.65, 7.16, 39.27], [3.26, 1.8, 39.26], [6.98, 5.82, 39.27], [2.27, 6.55, 39.26], [4.27, 5.09, 39.26], [5.97, 1.07, 39.26], [0.56, 2.54, 39.27], [3.27, 5.82, 37.88], [6.98, 1.8, 37.89], [4.22, 7.46, 37.82], [2.31, 4.18, 37.82], [6.02, 3.45, 37.82], [0.52, 0.17, 37.82], [2.11, 0.51, 36.35], [4.46, 3.13, 36.35], [5.8, 7.14, 36.39], [0.71, 4.51, 36.42], [2.17, 6.38, 36.39], [4.35, 5.27, 36.43], [5.9, 1.25, 36.39], [0.65, 2.36, 36.37], [2.25, 4.21, 34.95], [4.19, 7.47, 35.0], [0.52, 0.16, 34.9], [6.09, 3.5, 34.97], [3.26, 5.82, 34.94], [6.97, 1.81, 34.86], [2.14, 3.14, 33.52], [4.29, 0.48, 33.55], [5.95, 4.43, 33.45], [0.67, 7.18, 33.43], [3.14, 1.75, 33.81], [6.95, 5.85, 33.24], [2.28, 6.52, 33.48], [4.38, 5.14, 33.67], [5.87, 1.18, 33.55], [0.49, 2.59, 33.42], [3.43, 5.8, 32.27], [6.9, 1.82, 32.09], [4.33, 7.45, 32.13], [2.58, 4.09, 32.12], [5.8, 3.38, 32.0], [0.28, 0.11, 32.01], [4.06, 3.3, 30.75], [6.13, 6.94, 31.02], [4.18, 5.38, 30.67], [5.79, 1.14, 30.58]], "relaxed_positions_A": [[2.73, 4.58, 6.83], [4.83, 6.29, 7.35], [4.05, 4.92, 7.68], [5.05, 3.59, 7.9], [3.58, 4.99, 9.36], [0.42, 3.93, 9.24], [6.62, 7.86, 9.28], [0.79, 5.57, 9.49], [6.05, 1.4, 9.12], [2.53, 6.81, 10.18], [4.64, 2.9, 10.08], [1.56, 3.02, 10.12], [5.45, 7.11, 10.29], [0.48, 0.03, 10.48], [6.56, 3.88, 10.45], [2.88, 0.78, 11.75], [4.52, 4.75, 11.93], [2.05, 5.74, 11.97], [5.4, 1.63, 12.0], [0.95, 1.98, 12.07], [6.29, 6.1, 12.13], [2.7, 3.25, 12.75], [4.59, 7.27, 12.94], [3.15, 4.85, 12.98], [4.2, 0.91, 12.94], [0.09, 3.87, 13.4], [7.33, 7.89, 13.4], [1.73, 1.31, 14.52], [5.69, 5.33, 14.52], [0.84, 7.97, 14.78], [6.58, 3.96, 14.78], [5.69, 2.59, 15.04], [1.73, 6.6, 15.04], [7.33, 0.03, 16.15], [0.09, 4.04, 16.15], [4.26, 6.97, 16.57], [3.15, 2.96, 16.57], [4.65, 0.6, 16.62], [2.77, 4.62, 16.62], [6.34, 1.84, 17.43], [1.08, 5.86, 17.43], [5.46, 6.21, 17.53], [1.96, 2.2, 17.53], [4.43, 3.03, 17.78], [2.98, 7.05, 17.78], [6.69, 3.91, 19.04], [0.73, 7.92, 19.04], [5.66, 0.73, 19.29], [1.75, 4.74, 19.29], [4.79, 5.1, 19.39], [2.63, 1.08, 19.39], [6.48, 6.34, 20.2], [0.94, 2.32, 20.2], [6.86, 8.0, 20.26], [0.55, 3.98, 20.26], [3.8, 6.91, 20.67], [3.62, 2.9, 20.67], [5.43, 4.35, 21.79], [1.98, 0.34, 21.79], [4.54, 2.98, 22.04], [2.87, 7.0, 22.04], [1.98, 5.63, 22.3], [5.43, 1.61, 22.3], [3.62, 3.07, 23.42], [3.8, 7.08, 23.42], [0.57, 2.04, 23.85], [6.94, 6.0, 23.91], [0.97, 3.68, 23.96], [6.51, 7.66, 23.87], [2.72, 4.95, 24.7], [4.85, 0.81, 24.68], [1.69, 1.25, 24.86], [5.76, 5.26, 24.87], [0.82, 6.13, 25.1], [6.66, 2.12, 25.03], [3.29, 6.73, 26.52], [4.5, 3.18, 26.21], [2.06, 3.82, 26.55], [5.68, 7.86, 26.52], [1.14, 0.26, 26.8], [6.52, 3.93, 26.7], [3.06, 1.33, 27.25], [5.36, 5.53, 27.8], [3.27, 3.02, 27.43], [4.6, 7.03, 27.59], [0.5, 2.11, 27.83], [5.74, 2.76, 28.67], [6.94, 1.68, 29.28], [7.22, 0.04, 28.9], [0.49, 2.37, 30.46], [2.28, 0.23, 53.56], [0.49, 4.24, 53.56], [2.22, 6.18, 53.66], [0.54, 2.17, 53.66], [2.14, 4.12, 52.23], [3.85, 7.58, 52.26], [0.62, 0.11, 52.23], [6.33, 3.57, 52.26], [3.0, 5.8, 52.07], [7.17, 1.78, 52.07], [2.24, 3.14, 50.73], [4.35, 0.47, 50.81], [5.83, 4.48, 50.82], [0.52, 7.15, 50.73], [3.36, 1.86, 50.55], [6.81, 5.87, 50.55], [2.1, 6.45, 50.66], [4.18, 5.06, 50.91], [6.0, 1.04, 50.91], [0.66, 2.43, 50.66], [3.23, 5.8, 49.37], [6.94, 1.79, 49.38], [4.23, 7.41, 49.4], [2.32, 4.16, 49.29], [5.95, 3.4, 49.4], [0.44, 0.15, 49.29], [2.07, 0.47, 47.9], [4.39, 3.12, 47.91], [5.78, 7.13, 47.9], [0.68, 4.48, 47.9], [2.15, 6.37, 47.9], [4.32, 5.25, 47.9], [5.85, 1.23, 47.9], [0.61, 2.35, 47.9], [2.28, 4.16, 46.47], [4.19, 7.45, 46.47], [0.48, 0.15, 46.47], [5.98, 3.44, 46.47], [3.23, 5.81, 46.4], [6.94, 1.79, 46.41], [2.15, 3.13, 45.03], [4.32, 0.45, 45.02], [5.86, 4.47, 45.03], [0.61, 7.15, 45.03], [3.23, 1.79, 45.02], [6.95, 5.81, 45.03], [2.23, 6.54, 45.03], [4.24, 5.07, 45.03], [5.94, 1.06, 45.03], [0.52, 2.53, 45.03], [3.23, 5.81, 43.65], [6.94, 1.79, 43.65], [4.19, 7.45, 43.58], [2.28, 4.17, 43.58], [5.99, 3.44, 43.58], [0.48, 0.16, 43.58], [2.07, 0.47, 42.15], [4.39, 3.12, 42.15], [5.78, 7.13, 42.15], [0.68, 4.48, 42.15], [2.15, 6.37, 42.15], [4.32, 5.25, 42.15], [5.85, 1.23, 42.15], [0.61, 2.35, 42.15], [2.28, 4.16, 40.72], [4.19, 7.45, 40.72], [0.48, 0.15, 40.72], [5.98, 3.44, 40.72], [3.23, 5.81, 40.65], [6.94, 1.79, 40.65], [2.15, 3.13, 39.27], [4.32, 0.45, 39.27], [5.86, 4.47, 39.27], [0.61, 7.15, 39.27], [3.23, 1.79, 39.27], [6.95, 5.81, 39.27], [2.23, 6.54, 39.27], [4.24, 5.07, 39.27], [5.94, 1.06, 39.27], [0.52, 2.53, 39.27], [3.23, 5.81, 37.89], [6.94, 1.79, 37.89], [4.19, 7.45, 37.82], [2.28, 4.17, 37.83], [5.99, 3.44, 37.83], [0.48, 0.16, 37.83], [2.07, 0.49, 36.37], [4.42, 3.12, 36.36], [5.76, 7.14, 36.4], [0.68, 4.49, 36.43], [2.12, 6.37, 36.4], [4.32, 5.26, 36.42], [5.85, 1.25, 36.39], [0.62, 2.34, 36.37], [2.22, 4.21, 34.95], [4.16, 7.46, 35.0], [0.49, 0.15, 34.9], [6.06, 3.48, 34.97], [3.23, 5.81, 34.94], [6.94, 1.8, 34.87], [2.11, 3.13, 33.52], [4.27, 0.46, 33.55], [5.92, 4.41, 33.46], [0.64, 7.18, 33.43], [3.14, 1.76, 33.76], [6.91, 5.84, 33.21], [2.24, 6.52, 33.47], [4.34, 5.11, 33.66], [5.86, 1.15, 33.54], [0.47, 2.57, 33.43], [3.38, 5.78, 32.27], [6.88, 1.81, 32.1], [4.29, 7.42, 32.12], [2.52, 4.09, 32.1], [5.77, 3.37, 32.02], [0.26, 0.1, 32.01], [4.03, 3.28, 30.79], [6.1, 6.91, 31.05], [4.16, 5.35, 30.67], [5.77, 1.12, 30.58]], "largest_force_eV_per_A": 0.144}, "notes_on_the_results": {"warnings": ["Bi₂Se₃O₁₀'s bare levels, and so the dipole, are those of its partly filled plane, and may be far from a real surface's. So may the line-up, where the crystals hardly bond.", "Bi₂Al₄O₉'s bare levels, and so the dipole, are those of its partly filled plane, and may be far from a real surface's. So may the line-up, where the crystals hardly bond.", "The joined cell has rearranged, moving an atom of O in Bi₂Se₃O₁₀ by 1.8 Å, and another search could end elsewhere.", "Alone, the slab of Bi₂Se₃O₁₀ has rearranged, moving an atom of O by 1.4 Å. Its bare levels are that slab's, and the work is measured against it.", "The comparison with measurements had no search of the whole zone, and took every spin–orbit shift from r²SCAN, so it doesn't test how the edges of Bi₂Se₃O₁₀ and Bi₂Al₄O₉ are found here."]}, "run_times": ["structure search with the learned potential PET-MAD and D3 (210 atoms): 816 s on 16 vCPUs (Intel Xeon).", "r²SCAN+rVV10 potentials and edges of a bulk crystal in our DFT code, 2 runs (30 atoms): 7 to 12 s each on 16 vCPUs (AMD EPYC).", "HSE06 band edges of a bulk crystal in our DFT code, 2 runs (30 atoms): 10 to 16 s each on 60 vCPUs (AMD EPYC).", "r²SCAN+rVV10 relaxation of a slab in our DFT code, 3 runs (90 to 210 atoms): 83 to 1,209 s each on 16 vCPUs (AMD EPYC, Intel Xeon).", "r²SCAN+rVV10 single point of a slab in our DFT code, 3 runs (90 to 210 atoms): 79 to 483 s each on 16 vCPUs (Intel Xeon).", "HSE06 band edges of Bi₂Se₃O₁₀, at listed points and over the zone, in our DFT code (30 atoms): 31 s on 16 vCPUs (Intel Xeon).", "HSE06 band edges of Bi₂Se₃O₁₀ over the zone, without and with spin–orbit coupling, each started from r²SCAN, in our DFT code (30 atoms): 659 s on 16 vCPUs (Intel Xeon).", "HSE06 band edges of Bi₂Al₄O₉, at listed points and over the zone, in our DFT code (30 atoms): 19 s on 16 vCPUs (AMD EPYC).", "HSE06 band edges of Bi₂Al₄O₉ over the zone, without and with spin–orbit coupling, each started from r²SCAN, in our DFT code (30 atoms): 317 s on 16 vCPUs (Intel Xeon)."]}